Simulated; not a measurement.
{"reaction": "Si(CH3)2(N(CH3)2)2 + SiCl(OSiH3)3 → SiCl(CH3)2(N(CH3)2) + Si(OSiH3)3(N(CH3)2)", "site": "SiCl(OSiH3)3 stands for a chloride. The surface is silica.", "what": "Exchange. It breaks Si–N and Si–Cl, and makes Si–Cl and Si–N.", "about": "In area-selective deposition, unwanted growth often starts at a few sites or flaws of the surface that should stay bare. This is one first reaction at such a site, of a precursor, a fragment of one, an inhibitor, a co-reactant or a by-product. The second reactant is a small molecule that stands for one site of a surface, and its other groups only cap the bonds that would go on into the solid. It's free in the gas, so it lacks the solid's stiffness, crowding and neighbouring sites, and a cap that bends round and binds can set a value or a trend. Each molecule is taken as a monomer, though some dimerise, as many of Al's do. The entropies and rates are those of two free molecules, so they don't give a chance of sticking to a surface. The reaction was listed by rule, so the same pair may react faster in another way, and its molecules may never have been made. A complex may be held by a cap, and needn't be the lowest. Formulas show which atoms were joined at the start, and no multiple bonds.", "method": {"program": "PySCF 2.15.1, in Gaussian basis sets with density fitting. Elements beyond Kr have scalar-relativistic core potentials, and lighter ones no relativity.", "search": "The learned potential OrbMol-v2 searched each molecule's shapes, conformers and spins. It sought the path from random guesses with the bonds half made, and by drawing the free molecules together, and followed each saddle down on both sides. Isomers of one complex are taken to interconvert freely.", "structures": "The lowest few forms of each molecule and the lowest path's saddles were relaxed in ωB97X-D3(BJ), in def2-TZVP with def2-SVP on C and H. So were that path's intermediates, and the reactants' complex and the deepest one where the potential binds them by over 34 kJ/mol, in one whole spin. That functional also gave the harmonic vibrations (by finite differences), the dipoles, the Mayer bond orders and the Hirshfeld charges, whose free atoms are spherical, spin-restricted Hartree–Fock ones.", "energies": "Single points on those structures in def2-TZVPD, with no counterpoise correction. ωB97M-V is the main method, and each molecule has the spin that is lowest in it. Open shells are unrestricted, and so is a singlet saddle, pair's complex or molecule with a partly filled d shell, where ωB97X-D3(BJ) finds that lower. Those states were tested for stability only in that functional, from which the others start. The d⁰ molecules of Cr, Ru and Os were tested too, unless a doubt says otherwise, but are taken as open shells only where all four functionals prefer that by 8 kJ/mol or more, since exact exchange favours it. Other singlet molecules are restricted and untested. r²SCAN has no exact exchange, and usually puts barriers too low. Spin–orbit coupling is left out, but for the levels of free O, OH and halogen atoms, which are from separate first-order PBE0 runs in our DFT code.", "thermal_terms": "Ideal gases at 1 bar, of rigid rotors with unscaled harmonic vibrations, each in one conformer. The entropy of modes under about 100 cm⁻¹ is damped by Grimme's formula. All the methods share these terms.", "rates": "Transition-state theory from the free reactants over each saddle, with Eckart's tunnelling. That is in series with their meeting, as hard spheres 5 Å across, and with the products' parting, by detailed balance with such a meeting (or for a single product, with its falling apart at kT/h). They're forward rates, in the limit of high pressure, with any complex in a steady state. An error of 10 kJ/mol changes one eightfold at 300 °C. The shared entropies' error can be tenfold too, and isn't in the spread."}, "known_errors": ["Against measurements on small molecules, ωB97M-V missed three of our five marks. Its reaction enthalpies are off by 7 kJ/mol on average (8%) in 27 cases with no transition metal, which passed, and by 20 (24%) in 14 with one, which missed. Its 16 rates of abstraction are off threefold on average, which passed. Its 12 other rates are off twentyfold, and their changes between like cases by 106%, which missed. The worst are its only two of transition metals: Ti(NMe2)4 with NH3 is ten million times too slow, for no known reason, and Fe(CO)4 with H2, which changes spin, 20,000 times too fast. Its 20 activation energies are off by 7 kJ/mol (42%), which missed. In that order CCSD(T), which lacks that Ti case, is off by 6%, 16%, elevenfold, eightfold and 21%. Four more cases have no calculated rate. Nearly all the rates are of silanes and germanes, and none is of Mo, W, Ru, Rh or Ir, nor of an exchange between centres, a silylation, an addition to an oxo or a transfer of O.", "In 47 random cases with a rate, most of them small, a separate search from other random starts gave one over ten times higher in 1 (2%), by 300,000 times, and over ten times lower in 2.", "DFT refines only the potential's lowest saddle for a stage, unless that fails. ", "No site's model was checked against a measurement on a surface. So a small difference between two sites may be chance."], "molecules": {"Si(CH3)2(N(CH3)2)2": {"spin": "singlet", "reacting_bonds": ["Si–N 1.73 Å, order 1.09"], "charges_e": ["Si +0.43"], "dipole_D": 0.1, "symmetry_number": 2}, "SiCl(OSiH3)3": {"spin": "singlet", "reacting_bonds": ["Si–Cl 2.06 Å, order 1.12"], "charges_e": ["Si +0.57"], "dipole_D": 0.12, "symmetry_number": 3}, "SiCl(CH3)2(N(CH3)2)": {"spin": "singlet", "reacting_bonds": ["Si–Cl 2.09 Å, order 1.10"], "charges_e": ["Si +0.40"], "dipole_D": 2.15, "symmetry_number": 1}, "Si(OSiH3)3(N(CH3)2)": {"spin": "singlet", "reacting_bonds": ["Si–N 1.69 Å, order 1.21"], "charges_e": ["Si +0.57"], "dipole_D": 1.27, "symmetry_number": 1}}, "reaction_enthalpy_at_298_K_kJ_mol": {"ωB97M-V": -26.8, "PW6B95-D3(BJ)": -27.1, "PBE0-D3(BJ)": -27.3, "r²SCAN-D4": -26.4, "range": "0.9 kJ/mol, 3% of their mean size", "signs": "agree"}, "of_which_zero_point_kJ_mol": 2.3, "reaction_entropy_at_298_K_J_mol_K": 2.7, "ωB97M-V_reaction_free_energy_at_1_bar_kJ_mol": {"100 °C": -28.2, "200 °C": -29.1, "300 °C": -30.1, "400 °C": -31.2}, "paths": [{"whole_spin": "singlet", "tries": 272, "path": "The lowest found. A lower one may exist.", "stages": [{"saddle_between": "the reactants' complex and the products' complex, by descents on the potential, whose saddle is like this one", "imaginary_mode_cm-1": "156i", "enthalpy_over_the_free_reactants_at_298_K_kJ_mol": {"ωB97M-V": 77.4, "PW6B95-D3(BJ)": 72.7, "PBE0-D3(BJ)": 85.3, "r²SCAN-D4": 85.6, "range": "12.9 kJ/mol, 16% of their mean size", "signs": "agree"}, "of_which_zero_point_kJ_mol": 14.7, "entropy_at_298_K_J_mol_K": -258.3, "parting": ["Si–N 2.50 Å, order 0.27", "Si–Cl 3.00 Å, order 0.12"], "forming": ["Si–Cl 2.31 Å, order 0.70", "Si–N 1.77 Å, order 0.95"], "charge_on_the_first_reactants_atoms_e": 0.19, "structure_Å": "C 0.00 0.00 0.00; H -0.93 -0.44 0.41; H 0.20 0.94 0.53; H 0.82 -0.70 0.25; N -0.11 0.22 -1.43; C -0.12 -1.03 -2.16; H 0.80 -1.62 -1.98; H -0.97 -1.67 -1.87; H -0.19 -0.86 -3.25; Si -0.33 1.78 -2.15; C -1.42 1.33 -3.62; H -0.83 1.12 -4.52; H -2.07 0.47 -3.40; H -2.04 2.21 -3.86; C -1.04 2.79 -0.75; H -1.59 3.64 -1.16; H -0.24 3.19 -0.11; H -1.71 2.18 -0.12; N 2.17 1.82 -2.23; C 2.73 0.89 -1.22; H 3.80 0.74 -1.38; H 2.21 -0.07 -1.30; H 2.58 1.29 -0.21; C 2.39 1.24 -3.57; H 1.92 1.88 -4.33; H 1.93 0.24 -3.62; H 3.46 1.14 -3.80; Si 5.90 3.63 -1.93; H 6.22 3.06 -3.26; H 5.96 5.11 -2.00; H 6.89 3.14 -0.94; O 4.42 3.12 -1.43; Si 2.93 3.41 -2.05; Cl 0.22 3.71 -3.31; O 3.24 4.15 -3.44; Si 2.78 4.81 -4.88; H 1.80 5.90 -4.70; H 2.24 3.76 -5.78; H 4.02 5.36 -5.48; O 2.14 4.29 -0.94; Si 1.44 5.78 -0.90; H 1.68 6.51 -2.17; H 2.08 6.53 0.21; H -0.01 5.67 -0.63"}]}], "rates": {"°C": [100, 200, 300, 400], "log10_rate_constant_cm3_per_molecule_and_s": {"ωB97M-V": [-30.5, -27.9, -26.0, -24.7], "PW6B95-D3(BJ)": [-29.9, -27.3, -25.6, -24.3], "PBE0-D3(BJ)": [-31.7, -28.7, -26.8, -25.3], "r²SCAN-D4": [-31.7, -28.8, -26.8, -25.4], "range": [1.8, 1.5, 1.2, 1.1]}, "ωB97M-V_log10_chance_per_collision": [-20.9, -18.3, -16.5, -15.2], "ωB97M-V_limited_at_300_°C_by": "a saddle", "ωB97M-V_tunnelling_factor_at_the_highest_saddle": [1.0, 1.0, 1.0, 1.0]}, "doubts": ["Some of these results are doubtful; see the notes after them."], "notes_on_the_results": {"doubts": ["On the potential the singlet saddle's descent towards the reactants stops in a strained form, about 39 kJ/mol over them. The way between the two wasn't sought, so the barrier may be higher."]}, "run_times": ["search over shapes, conformers and spins, with the learned potential OrbMol-v2, 2 runs (25 to 27 atoms): 79 to 131 s each on 16 vCPUs (AMD EPYC, Intel Xeon).", "ωB97X-D3(BJ) relaxations and vibrations, and single points in four functionals, in PySCF, 2 runs (19 to 27 atoms): 908 to 2,065 s each on 8 vCPUs (AMD EPYC).", "search over shapes, conformers and spins, with the learned potential OrbMol-v2, 2 runs (17 to 19 atoms): 50 to 60 s each on 4 vCPUs (AMD EPYC, Intel Xeon).", "ωB97X-D3(BJ) relaxations and vibrations, and single points in four functionals, in PySCF, 2 runs (17 to 25 atoms): 846 to 3,563 s each on 16 vCPUs (AMD EPYC).", "search for a reaction's path, with the learned potential OrbMol-v2 (44 atoms): 2,192 s on 16 vCPUs (Intel Xeon).", "ωB97X-D3(BJ) saddle search and vibrations, and single points in four functionals, in PySCF (44 atoms): 12,700 s on 32 vCPUs (AMD EPYC).", "search for a reaction's path, with the learned potential OrbMol-v2 (44 atoms): 3,582 s on 32 vCPUs (AMD EPYC)."]}